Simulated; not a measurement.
{"property": "how strain changes a point defect's energies", "host": "silicon", "formula": "Si", "defect": "Au on a site of Si paired with an interstitial Cr", "symbol": "Au_Si–Cr_i", "method": "Plane-wave PAW DFT, in a supercell of 256 sites with one k-point away from Γ, Gaussian smearing of 0.01 eV and no symmetry, at 0 K and without vibrations, dispersion or spin–orbit coupling. Each charge starts from its own lowest site, structure and spin, which a search of many sites, rebonded shapes and random moves had found in r²SCAN and HSE06, without strain and with an older build. Other low shapes or spins were tried again here, and any that came lower was taken. HSE06 relaxed the atoms to 0.005 eV/Å without strain, and to 0.01 at each strain of the series. DD-r²SCAN and r²SCAN each moved the atoms again, without strain. Each method has its own lattice and elastic constants, and its cutoff's middle is 390 eV in HSE06, 570 eV in DD-r²SCAN and 570 eV in r²SCAN. DD-r²SCAN is a dielectric-dependent global hybrid on r²SCAN, whose 8.5% of exact exchange is the inverse of r²SCAN's optical permittivity. G₀W₀ gives only the slope of the host's gap, on r²SCAN's orbitals and lattice and among 6×6×6 k-points, and warned that its gap or screening isn't converged. Each relaxed cell was searched for lower electronic states, with an open shell's net spin held. A strained one starts from the unstrained structure and magnetic order, so another form may come lower under strain. Dipoles come from the stress less the perfect supercell's, averaged over the defect's own symmetry. Charged formation energies have Kumagai and Oba's correction, with r²SCAN's static permittivity and its slope in the strain. Their dipoles take the band edge's own slope, in place of the program's estimated offset.", "known_error": "Against measurements, and as a share of their mean size, HSE06 missed the volumes of 12 dopants in Si, Ge, GaAs and diamond by 20% on average, the pressure shifts of 16 levels in Si, Ge, GaAs and InP by 19%, and the traceless dipoles of 6 defects in Si and diamond by 26%, with every clear sign right. Most of those levels' shifts are largely the band's own. No other host was checked, and so no oxide or nitride.", "definitions": "Strain and stress are positive in tension. The conventional cell's a lies along x and its b in the plane of x and y, and tensors are listed as xx, yy, zz, yz, xz and xy. The elastic dipole is minus the formation energy's slope in the strain, with the atoms' chemical potentials fixed. The relaxation volume is that energy's slope in the pressure, where 1 Å³ is 6.24 meV/GPa. It's the crystal's change of volume at a fixed number of sites. An atom's listed neighbours are only its nearest, and may leave out bonds that are over about a tenth longer. A charged defect's values depend on where its electrons go, and have the Fermi level tied to the valence band's top unless they name the conduction band. Where a strain splits either edge, dipoles and slopes take its mean, while the series takes the highest valence state and the lowest conduction one. Under biaxial strain the crystal is a film on the named plane with a free face, and under uniaxial stress a bar along the named direction with free sides, both by linear elasticity. Slopes are for the printed orientation under each equivalent plane or direction. The series takes at each sign the one that lowers the energy most, as if the defect could turn. Each charge is oriented and turned by itself, so the difference of two charges' printed slopes needn't be a level's.", "notes": ["At the charge +1: Another spin lay close in the search, so the spin is uncertain."], "host_crystal": {"space_group": "Fd-3m", "a_b_c_Å": {"HSE06": [5.439, 5.439, 5.439], "DD-r²SCAN": [5.438, 5.438, 5.438], "r²SCAN": [5.444, 5.444, 5.444]}, "volume_per_atom_Å3": {"HSE06": 20.11, "DD-r²SCAN": 20.1, "r²SCAN": 20.17}, "bulk_modulus_GPa": {"HSE06": 98, "DD-r²SCAN": 99, "r²SCAN": 97}, "elastic_constants_in_HSE06_GPa": {"C11": 169, "C12": 63, "C44": 81}, "band_gap_eV": {"HSE06": 1.14, "DD-r²SCAN": 1.13, "r²SCAN": 0.77}, "gap_under_pressure_meV_per_GPa": {"HSE06": -17.8, "DD-r²SCAN": -17.0, "r²SCAN": -17.7, "G₀W₀": -15.4}, "dipole_to_add_per_unit_charge_for_the_conduction_band_in_HSE06_eV": [-1.7, -1.7, -1.7, 0.0, 0.0, 0.0]}, "states": [{"charge": 1, "net_spin_μB": 2, "structure_in_HSE06": {"point_group_within_0.04_Å": "3m", "in_words": "One Au has 4 Si at 2.36 to 2.49 Å and 1 Cr at 2.59 Å, and lies 0.24 Å from a site of Si, which in the perfect crystal has 4 neighbours at a mean 2.35 Å. One Cr lies between the sites, with 3 Si at 2.49 Å, 1 Au at 2.59 Å and 6 Si at 2.73 to 2.76 Å. The largest moments, in μB, are 3.44 on Cr, -0.34 on Au, -0.18 on Si and -0.15 on Si.", "nearest_atoms_Å": ["Cr -0.75 0.75 0.75", "Au 0.75 -0.75 -0.75", "Si 2.11 -2.11 -2.11", "Si -0.78 -1.98 0.78", "Si -2.20 -0.66 2.20", "Si -2.20 2.20 -0.66", "Si -0.78 0.78 -1.98", "Si 0.66 2.20 2.20", "Si 1.98 0.78 0.78", "Si -0.76 0.76 3.51", "Si -0.76 3.51 0.76", "Si -3.51 0.76 0.76"]}, "Bader_charges_and_volumes_in_HSE06": "Au -1.12 e and 27.1 Å³; Cr +0.76 e and 12.0 Å³", "elastic_dipole_eV": {"HSE06": [6.7, 6.7, 6.7, 1.2, -1.2, -1.2], "DD-r²SCAN": [6.3, 6.3, 6.3, 1.1, -1.1, -1.1], "r²SCAN": [5.7, 5.7, 5.7, 1.2, -1.2, -1.2]}, "relaxation_volume_Å3": {"HSE06": 11.0, "DD-r²SCAN": 10.3, "r²SCAN": 9.4}, "relaxation_volume_with_the_Fermi_level_at_the_conduction_band_Å3": {"HSE06": 8.2, "DD-r²SCAN": 7.6, "r²SCAN": 6.6}, "slopes_of_the_formation_energy": {"meV_per_%_of_biaxial_strain": {"(0 0 1), (0 1 0), (1 0 0)": {"HSE06": -85, "DD-r²SCAN": -80, "r²SCAN": -72}}, "meV_per_%_of_strain_under_uniaxial_stress": {"[1 1 0], [1 0 1], [0 1 -1]": {"HSE06": -27, "DD-r²SCAN": -26, "r²SCAN": -21}, "[1 -1 0], [1 0 -1], [0 1 1]": {"HSE06": -53, "DD-r²SCAN": -50, "r²SCAN": -46}}}}, {"charge": 0, "net_spin_μB": 3, "structure_in_HSE06": {"point_group_within_0.04_Å": "3m", "in_words": "One Au has 1 Si at 2.32 Å, 3 Si at 2.49 Å and 1 Cr at 2.61 Å, and lies 0.26 Å from a site of Si, which in the perfect crystal has 4 neighbours at a mean 2.35 Å. One Cr lies between the sites, with 3 Si at 2.51 Å, 1 Au at 2.61 Å and 6 Si at 2.69 to 2.74 Å. The largest moments, in μB, are 3.47 on Cr, -0.21 on Au, -0.10 on Si and -0.10 on Si.", "nearest_atoms_Å": ["Cr 0.75 0.75 -0.75", "Au -0.75 -0.75 0.75", "Si -2.09 -2.09 2.09", "Si 0.80 -1.94 -0.80", "Si 0.80 0.80 1.94", "Si -1.94 0.80 -0.80", "Si 2.21 2.21 0.68", "Si 2.21 -0.68 -2.21", "Si -0.68 2.21 -2.21", "Si 0.76 0.76 -3.50", "Si 3.50 0.76 -0.76", "Si 0.76 3.50 -0.76"]}, "Bader_charges_and_volumes_in_HSE06": "Au -1.16 e and 27.2 Å³; Cr +0.74 e and 12.0 Å³", "elastic_dipole_eV": {"HSE06": [6.2, 6.2, 6.2, -3.3, -3.3, 3.3], "DD-r²SCAN": [5.8, 5.8, 5.8, -3.2, -3.2, 3.2], "r²SCAN": [5.2, 5.2, 5.2, -3.2, -3.2, 3.2]}, "relaxation_volume_Å3": {"HSE06": 10.2, "DD-r²SCAN": 9.5, "r²SCAN": 8.6}, "slopes_of_the_formation_energy": {"meV_per_%_of_biaxial_strain": {"(0 0 1), (0 1 0), (1 0 0)": {"HSE06": -78, "DD-r²SCAN": -74, "r²SCAN": -66}}, "meV_per_%_of_strain_under_uniaxial_stress": {"[1 1 0], [1 0 -1], [0 1 -1]": {"HSE06": -72, "DD-r²SCAN": -69, "r²SCAN": -65}, "[1 -1 0], [0 1 1], [1 0 1]": {"HSE06": -2, "DD-r²SCAN": -1, "r²SCAN": 3}}}}, {"charge": -1, "net_spin_μB": 4, "structure_in_HSE06": {"point_group_within_0.04_Å": "m", "in_words": "One Au has 4 Si at 2.32 to 2.49 Å and 1 Cr at 2.59 Å, and lies 0.20 Å from a site of Si, which in the perfect crystal has 4 neighbours at a mean 2.35 Å. One Cr lies between the sites, with 3 Si at 2.48 to 2.50 Å, 1 Au at 2.59 Å and 6 Si at 2.66 to 2.78 Å. The largest moments, in μB, are 3.54 on Cr, 0.11 on Si, 0.10 on Si and 0.10 on Si.", "nearest_atoms_Å": ["Cr -0.71 -0.77 0.77", "Au 0.71 0.77 -0.77", "Si 2.10 2.08 -2.08", "Si -0.68 2.01 0.79", "Si -0.69 -0.79 -2.01", "Si 0.74 -2.19 2.19", "Si 1.95 -0.76 0.76", "Si -2.12 0.74 2.18", "Si -2.12 -2.18 -0.74", "Si -3.41 -0.73 0.73", "Si -0.71 -3.47 0.73", "Si -0.71 -0.72 3.47"]}, "Bader_charges_and_volumes_in_HSE06": "Au -1.26 e and 27.2 Å³; Cr +0.73 e and 12.0 Å³", "elastic_dipole_eV": {"HSE06": [3.8, 7.8, 7.8, -0.3, -2.5, 2.5], "DD-r²SCAN": [3.6, 7.3, 7.3, -0.3, -2.4, 2.4], "r²SCAN": [3.1, 6.5, 6.5, -0.5, -2.3, 2.3]}, "relaxation_volume_Å3": {"HSE06": 10.6, "DD-r²SCAN": 9.9, "r²SCAN": 8.9}, "relaxation_volume_with_the_Fermi_level_at_the_conduction_band_Å3": {"HSE06": 13.5, "DD-r²SCAN": 12.6, "r²SCAN": 11.7}, "slopes_of_the_formation_energy": {"meV_per_%_of_biaxial_strain": {"(0 0 1), (0 1 0)": {"HSE06": -58, "DD-r²SCAN": -55, "r²SCAN": -48}, "(1 0 0)": {"HSE06": -129, "DD-r²SCAN": -120, "r²SCAN": -108}}, "meV_per_%_of_strain_under_uniaxial_stress": {"[1 1 0], [1 0 -1]": {"HSE06": -54, "DD-r²SCAN": -52, "r²SCAN": -48}, "[1 -1 0], [1 0 1]": {"HSE06": 0, "DD-r²SCAN": 0, "r²SCAN": 2}, "[0 1 1]": {"HSE06": -56, "DD-r²SCAN": -53, "r²SCAN": -46}, "[0 1 -1]": {"HSE06": -64, "DD-r²SCAN": -59, "r²SCAN": -55}}}}], "levels": [{"transition": "(+1/0)", "above_the_valence_band_eV": {"HSE06": 0.25, "DD-r²SCAN": 0.26, "r²SCAN": 0.13}, "growth_of_its_distance_from_the_valence_band_meV_per_GPa": {"HSE06": -5, "DD-r²SCAN": -5, "r²SCAN": -5}, "growth_of_its_distance_from_the_conduction_band_meV_per_GPa": {"HSE06": -12, "DD-r²SCAN": -12, "r²SCAN": -13}}, {"transition": "(0/-1)", "notes": ["In r²SCAN it lies outside the gap."], "above_the_valence_band_eV": {"HSE06": 1.03, "DD-r²SCAN": 1.02, "r²SCAN": 0.84}, "growth_of_its_distance_from_the_valence_band_meV_per_GPa": {"HSE06": 3, "DD-r²SCAN": 2, "r²SCAN": 2}, "growth_of_its_distance_from_the_conduction_band_meV_per_GPa": {"HSE06": -21, "DD-r²SCAN": -19, "r²SCAN": -20}}], "agreement_of_the_methods": "Each of the defect's volumes and slopes has 3 methods. Of the 18 that aren't close to zero, they agree on every sign, and their range is a median 15% of the largest size. They agree on the order of the charges' volumes.", "series_in_HSE06": {"hydrostatic_pressure": {"volume_change_%": [-1.5, 0.0, 1.5], "pressure_GPa": [1.52, 0.0, -1.42], "band_gap_eV": [1.109, 1.136, 1.162], "charge_+1": {"change_in_formation_energy_meV": [103, 0, -100], "the_same_at_the_conduction_band_meV": [76, 0, -74], "mean_distance_from_Au_to_its_4_nearest_Si_Å": [2.445, 2.456, 2.466], "mean_distance_from_Cr_to_its_9_nearest_Si_Å": [2.644, 2.658, 2.672]}, "charge_0": {"change_in_formation_energy_meV": [94, 0, -93], "mean_distance_from_Au_to_its_4_nearest_Si_Å": [2.439, 2.45, 2.461], "mean_distance_from_Cr_to_its_9_nearest_Si_Å": [2.634, 2.648, 2.662]}, "charge_-1": {"change_in_formation_energy_meV": [98, 0, -97], "mean_distance_from_Au_to_its_4_nearest_Si_Å": [2.41, 2.42, 2.43], "mean_distance_from_Cr_to_its_8_nearest_Si_Å": [2.616, 2.629, 2.642]}, "(+1/0)_above_the_valence_band_eV": [0.24, 0.249, 0.256], "(0/-1)_above_the_valence_band_eV": [1.03, 1.027, 1.022]}, "biaxial_strain_on_(0 0 1)_unless_another_is_named": {"strain_%": [-2.0, -1.0, 0.0, 1.0, 2.0], "stress_GPa": [-3.92, -1.9, 0.0, 1.8, 3.49], "volume_change_per_unit_strain": 1.26, "band_gap_eV": [0.89, 1.015, 1.136, 0.965, 0.799], "rise_of_the_valence_top_beyond_its_mean_slope_meV": [97, 46, 0, 86, 169], "what_spin–orbit_coupling_would_add_to_that_rise_meV": [0, 0, 0, -14, -16], "charge_+1": {"change_in_formation_energy_meV": [240, 124, 0, -6, -25], "the_same_at_the_conduction_band_meV": [-6, 3, 0, -177, -362], "mean_distance_from_Au_to_its_4_nearest_Si_Å": [2.439, 2.447, 2.456, 2.465, 2.474], "mean_distance_from_Cr_to_its_9_nearest_Si_Å": [2.635, 2.647, 2.658, 2.67, 2.682]}, "charge_0": {"change_in_formation_energy_meV": [122, 71, 0, -84, -177], "mean_distance_from_Au_to_its_4_nearest_Si_Å": [2.432, 2.441, 2.45, 2.46, 2.469], "mean_distance_from_Cr_to_its_9_nearest_Si_Å": [2.626, 2.636, 2.648, 2.66, 2.672]}, "charge_-1": {"plane": ["(0 0 1)", "(0 0 1)", null, "(1 0 0)", "(1 0 0)"], "change_in_formation_energy_meV": [-28, -5, 0, -219, -443], "mean_distance_from_Au_to_its_4_nearest_Si_Å": [2.404, 2.412, 2.42, 2.428, 2.437], "mean_distance_from_Cr_to_its_8_nearest_Si_Å": [2.593, 2.609, 2.629, 2.637, 2.645]}, "(+1/0)_above_the_valence_band_eV": [0.131, 0.196, 0.249, 0.17, 0.097], "(0/-1)_above_the_valence_band_eV": [0.877, 0.95, 1.027, 0.892, 0.76]}, "uniaxial_stress_along_[1 1 0]_unless_another_is_named": {"strain_%": [-1.0, 0.0, 1.0], "stress_GPa": [-1.76, 0.0, 1.7], "volume_change_per_unit_strain": 0.59, "band_gap_eV": [1.027, 1.136, 1.048], "rise_of_the_valence_top_beyond_its_mean_slope_meV": [74, 0, 40], "what_spin–orbit_coupling_would_add_to_that_rise_meV": [-13, 0, -5], "charge_+1": {"direction": ["[1 1 0]", null, "[1 -1 0]"], "change_in_formation_energy_meV": [99, 0, -18], "the_same_at_the_conduction_band_meV": [-10, 0, -106], "mean_distance_from_Au_to_its_4_nearest_Si_Å": [2.452, 2.456, 2.461], "mean_distance_from_Cr_to_its_9_nearest_Si_Å": [2.653, 2.658, 2.664]}, "charge_0": {"direction": ["[1 -1 0]", null, "[1 1 0]"], "change_in_formation_energy_meV": [-1, 0, -75], "mean_distance_from_Au_to_its_4_nearest_Si_Å": [2.447, 2.45, 2.455], "mean_distance_from_Cr_to_its_9_nearest_Si_Å": [2.642, 2.648, 2.653]}, "charge_-1": {"direction": ["[1 -1 0]", null, "[0 1 -1]"], "change_in_formation_energy_meV": [-92, 0, -106], "mean_distance_from_Au_to_its_4_nearest_Si_Å": [2.417, 2.42, 2.426], "mean_distance_from_Cr_to_its_8_nearest_Si_Å": [2.619, 2.629, 2.633]}, "(+1/0)_above_the_valence_band_eV": [0.149, 0.249, 0.192], "(0/-1)_above_the_valence_band_eV": [0.935, 1.027, 0.996]}}, "run_times": ["r²SCAN relaxation and search for lower states of the perfect supercell, in the DFT code (256 atoms): 229 s on 16 vCPUs (AMD EPYC).", "r²SCAN relaxation, in the DFT code, 2 runs (257 atoms): 238 to 368 s each on 16 vCPUs (Intel Xeon 6975P-C).", "HSE06 relaxation and search for lower states of the perfect supercell, in the DFT code (256 atoms): 30 s on one H200.", "HSE06 relaxation, in the DFT code, 2 runs (257 atoms): 20 to 24 s each on one H100.", "HSE06 relaxation and search for lower states, in the DFT code, 3 runs (257 atoms): 46 to 83 s each on one H100.", "HSE06 relaxations and searches for lower states under strain of the perfect supercell, in the DFT code, 2 runs (256 atoms): 59 to 105 s each on one H100.", "HSE06 relaxations and searches for lower states under strain of the perfect supercell, in the DFT code, 4 runs (256 atoms): 60 to 110 s each on one H200.", "HSE06 relaxations and searches for lower states under strain, in the DFT code, 3 runs (257 atoms): 315 to 371 s each on one H100.", "DD-r²SCAN relaxation and search for lower states of the perfect supercell, in the DFT code (256 atoms): 62 s on one H200.", "DD-r²SCAN relaxation and search for lower states, in the DFT code, 3 runs (257 atoms): 78 to 90 s each on one H100.", "r²SCAN relaxation and search for lower states, in the DFT code, 3 runs (257 atoms): 620 to 733 s each on 16 vCPUs (AMD EPYC 9755)."]}